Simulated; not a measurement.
{"film": "amorphous In–Ga–Zn oxide (In:Ga:Zn = 5:1:6)", "defect": "one H in an oxygen vacancy", "series": "Single H atoms in oxygen vacancies in amorphous In–Ga–Zn oxide (In:Ga:Zn = 5:1:6), from site to site", "method": "Plane-wave PAW DFT in our DFT code, at the one k-point (¼, ¼, ¼) and at the film's own fixed lattice. r²SCAN found the structures, with the middle of a smooth cutoff at 330 eV in the searches and then at 540 eV. HSE06, DD-PBE0 and HISS are single points at those structures, at 510 eV. DD-PBE0 has 1/ε∞ = 0.256 of exact exchange, by the film's calculated ε∞, and HISS is a double range-separated hybrid. An even number of electrons was relaxed without spin, and then tested for a lower magnetic state in r²SCAN, but in the hybrids only at saddles with a narrow gap. \"HSE06, relaxed\" is no single point, but has each structure converged again in HSE06. At each charge DFT relaxed starting structures about the site, and for a full shell that stayed there a learned potential proposed more. The lowest form at the site was taken, which needn't be the lowest in the cell. Where hops were searched, it then settled, step by step, into any lower minimum that it reaches with its electrons kept, either over less than 0.2 eV or, if that minimum is no hop away, by a way no higher than its lowest hop. Values are for the settled form unless they say otherwise. Only forms with the H on metal were searched, and a hydroxyl beside trapped electrons may lie lower. Further electrons count as the defect's if a metal within 4.2 Å of the H has a good share of them, so their trap may be a new bond beside it. Some starts at −1 moved metals or an O by 1 to 3 Å to make room for one, and how fast such a form arises is unknown. The learned potential followed up only the first round of those starts, and only where that gave a new or lower form. A hop moves an O or H by over 1.5 Å to another site, or changes what an H is bonded to. It keeps any trapped electrons at every minimum and saddle on its way, and in r²SCAN has a barrier back of at least 0.15 eV. Its barrier is r²SCAN's highest saddle over the start, with no zero-point energy or correction for images. Where it has several, those within 0.1 eV of that one were tested too, and some lower ones, as where its prefactor is large. Its rate adds the waiting time over any of them that lengthens the wait by a quarter or more in some method. An untested one may still be the slowest. A rate is along that one way, and counts no time in any minimum but the start. A hop's end may fall further. A single hop may be undone, so these aren't the activation energies of diffusion. Climbing-image nudged elastic bands (NEBs) ran towards the likeliest neighbouring minima. A saddle was sought at each hump, and any that converged was relaxed down both sides, until saddles, or NEBs with no hump, joined the two ends, or a few rounds had run. The lowest hops found are given, with each sort of end in turn. Rates are from harmonic transition-state theory with quantum modes and no thermal expansion, times Skodje and Truhlar's tunnelling factor for a parabolic barrier. A prefactor is one saddle's rate divided by exp(−barrier/kT), so it includes the zero-point energy, which the barrier leaves out. Every method's rate has r²SCAN's prefactor, in which any other mode within 15 cm⁻¹ of zero counts as 15. The modes are the whole cell's, at the lower cutoff. Structures and charges are r²SCAN's. In, Ga and Zn count as bonded to O within 2.65, 2.35 and 2.5 Å, and to H within 2.45, 2.2 and 2.25. A bond to O is broken or made if it passes that by 0.15 Å on both sides. Coordinates are in Å from the O, the vacant site, the H or the middle of two H.", "film's_making": "The film is modelled by 7 cubic, periodic and stoichiometric cells of 162 atoms, with no surface and no hydrogen of their own. A learned potential cooled each from a melt, at 10 K/ps from 1,900 to 700 K, at no pressure. 1 more of this film's cells was dropped for beginning to crystallise. r²SCAN relaxed the cells to zero pressure, though a cube keeps a shear stress of about 1 GPa, and aged them: it put a vacancy (neutral, and +2) or a proton at each O, or a hydride beside each metal atom, relaxed, undid that and relaxed again, and kept any form that was over 0.04 eV lower with no O–O or metal–metal bond. A wider search can still find lower ones. A sputtered or ALD film isn't made so, and its structure may differ.", "known_errors": "At 34 sites r²SCAN's search was repeated with twice the effort and another seed. Of their 50 lowest barriers, 37 stayed within 0.05 eV. The rest moved by a median of 24%, and three several-fold, mostly as the defect began in another form. At the full cutoff and with opposite finite differences, 12 hops' r²SCAN prefactors moved by 0.08 of a decade (root mean square; 20%), but the harmonic approximation itself wasn't tested. Converged again in cells eight times as large, in r²SCAN at the lower cutoff, 61 barriers moved by 0.10 eV (root mean square; 12% of their mean), and most where the defect rearranges the film widely. Nine more had saddles whose filled level lay over r²SCAN's conduction edge or within 0.3 eV of it, and at least four of those ionised. Even with their electrons kept at the defect, the nine fell by 25% on average (17% in HSE06 at those structures), and two by over 75%. At the same structures, 31 r²SCAN barriers differed in VASP by 0.05 eV (root mean square; 6%). Against the RPA at the same structures, 36 barriers of defects with H were on average 12% lower in r²SCAN, and 7 to 8% in HSE06 and DD-PBE0, while HISS's scattered by 12%. For 24 of bare vacancies, the root mean square difference was 5% in HSE06 and DD-PBE0, 10% in r²SCAN and 14% in HISS.", "lab_check": "We found no measured barrier or rate that is known to be this defect's, so these values are unchecked. Models of films' anneals and transistors' drift that were built on like calculations have missed their tests against measurements.", "cell": {"atoms": "In30 Ga6 Zn36 O90", "side_Å": 12.75, "film's_density_g/cm³": 6.14}, "site": "cell 4, site 81 (In2Zn2), an O that was chosen at random, apart from its cell's others", "charges": [{"charge": "+1", "start": {"vacant_O_site_in_the_perfect_film": {"its_metals_(and_how_many_O_each_has)": "Zn at 2.02 Å (4 O), In at 2.14 Å (5 O), Zn at 2.24 Å (5 O), In at 2.36 Å (6 O)", "Bader_charge_e": -1.3, "electron's_potential_energy_over_the_mean_at_O_eV": 0.28}, "hydrogen_is": "H on metal", "hydrogen": [{"nearest_O_Å": 2.524, "its_metals": "Zn at 1.69 Å (3 O), In at 1.95 Å (4 O)", "Bader_charge_e": -0.43}]}, "search": "36 relaxations at neighbouring places, 24 NEBs and 27 saddles", "ionising": "It can give electrons to the conduction band, as it becomes a hydroxyl. In r²SCAN the lowest such way found has its top 1.73 eV over the start. That is only an upper bound, and has no rate, since the band lies well over its true edge at this k-point.", "hops": [{"hop": "from H on metal to a hydroxyl", "saddles_on_the_way": 1, "H_moves_Å": [1.31], "film's_change": {"furthest_move": "In by 0.70 Å", "move_over_0.5_Å": "1 In", "bonds_broken": "1 In–O"}, "saddle": {"its_unstable_mode_moves_most": "H", "hydrogen": [{"nearest_O_Å": 1.432, "next_O_Å": 3.01, "between_those_O_Å": 3.13, "nearest_O's_metals": "Zn at 2.00 Å (4 O), In at 2.14 Å (5 O), In at 2.14 Å (6 O)", "its_metals": "In at 2.03 Å (3 O), Zn at 2.05 Å (3 O)", "Bader_charge_e": -0.04}], "atoms_within_3.5_Å_of_the_moving_H_xyz": "H 0.00 0.00 0.00; O -0.43 0.93 -1.00; In 1.34 -1.19 0.95; Zn -1.09 -0.22 1.72; Zn -0.63 2.37 0.37; In 1.19 0.68 -2.38; O -1.86 1.65 1.69; O -2.67 -1.09 1.00; In -2.12 0.45 -2.23; O 2.26 0.32 2.21; Zn 2.46 1.86 0.86; O 0.11 -2.77 1.62; O 1.71 -1.46 -2.31; O 2.51 1.83 -1.13; O -0.48 -0.39 -3.41", "imaginary_wavenumber_cm⁻¹": 1116}, "end": {"hydrogen_is": "a hydroxyl", "hydrogen": [{"nearest_O_Å": 0.998, "next_O_Å": 3.0, "between_those_O_Å": 2.72, "nearest_O's_metals": "Zn at 2.08 Å (4 O), In at 2.21 Å (5 O), In at 2.23 Å (6 O)", "Bader_charge_e": 0.48}], "trapped_electrons": {"of_the_highest_filled_level": "In with 3 O has 18% (and gains 0.74 e), Zn with 3 O has 8% (and gains 0.23 e)", "closest_of_those_metals": "In–Zn at 2.69 Å, against 2.93 in the perfect film"}}, "end_over_the_start_eV": {"r²SCAN": 0.09, "HSE06": 0.01, "DD-PBE0": 0.03, "HISS": 0.17, "HSE06, relaxed": 0.01}, "barrier_eV": {"r²SCAN": 0.6, "HSE06": 0.59, "DD-PBE0": 0.61, "HISS": 0.75, "HSE06, relaxed": 0.6}, "barrier's_range_across_methods": {"eV": 0.16, "percent_of_their_mean": 25}, "zero-point_change_eV": -0.08, "rates": {"100 °C": {"prefactor_THz": 130.0, "log10_of_the_rate_per_second": {"r²SCAN": 6.0, "HSE06": 6.1, "DD-PBE0": 5.9, "HISS": 3.9, "HSE06, relaxed": 6.0}, "range_in_decades": 2.1, "H's_rate_over_D's": 3.3}, "250 °C": {"prefactor_THz": 50.0, "log10_of_the_rate_per_second": {"r²SCAN": 7.9, "HSE06": 8.0, "DD-PBE0": 7.8, "HISS": 6.4, "HSE06, relaxed": 7.9}, "range_in_decades": 1.5, "H's_rate_over_D's": 2.1}, "400 °C": {"prefactor_THz": 34.0, "log10_of_the_rate_per_second": {"r²SCAN": 9.0, "HSE06": 9.1, "DD-PBE0": 9.0, "HISS": 7.9, "HSE06, relaxed": 9.0}, "range_in_decades": 1.2, "H's_rate_over_D's": 1.8}}}, {"hop": "from H on metal to a hydroxyl", "saddles_on_the_way": 1, "H_moves_Å": [2.98], "film's_change": {"furthest_move": "In by 0.74 Å", "move_over_0.5_Å": "1 In", "bonds_broken": "2 In–O", "bonds_made": "1 In–O"}, "saddle": {"its_unstable_mode_moves_most": "H", "hydrogen": [{"nearest_O_Å": 1.48, "its_metals": "In at 1.85 Å (3 O), In at 2.40 Å (6 O)", "Bader_charge_e": -0.03}], "atoms_within_3.5_Å_of_the_moving_H_xyz": "H 0.00 0.00 0.00; O 0.57 -0.36 -1.32; In 0.28 -0.15 1.83; In 0.04 1.88 -1.49; O 2.16 -0.78 0.91; In -1.29 -1.41 -1.88; O -1.60 2.25 -0.29; In 1.67 -2.21 -0.85; O -1.58 0.66 -2.54; O -1.03 -1.65 2.56; Zn 3.16 0.82 0.33; O 1.43 2.96 -0.25; O -2.19 -2.52 -0.41", "imaginary_wavenumber_cm⁻¹": 1090}, "end": {"hydrogen_is": "a hydroxyl", "hydrogen": [{"nearest_O_Å": 1.024, "next_O_Å": 1.51, "between_those_O_Å": 2.53, "nearest_O's_metals": "In at 2.31 Å (6 O), In at 2.35 Å (5 O), In at 2.42 Å (6 O), In at 2.48 Å (6 O)", "Bader_charge_e": 0.61}], "trapped_electrons": {"of_the_highest_filled_level": "In with 3 O has 22% (and gains 0.72 e), Zn with 3 O has 11% (and gains 0.24 e)", "closest_of_those_metals": "In–Zn at 2.61 Å, against 2.93 in the perfect film"}}, "end_over_the_start_eV": {"r²SCAN": 0.06, "HSE06": 0.0, "DD-PBE0": 0.03, "HISS": 0.19, "HSE06, relaxed": 0.0}, "barrier_eV": {"r²SCAN": 1.35, "HSE06": 1.41, "DD-PBE0": 1.43, "HISS": 1.57, "HSE06, relaxed": 1.42}, "barrier's_range_across_methods": {"eV": 0.22, "percent_of_their_mean": 15}, "zero-point_change_eV": -0.06, "rates": {"100 °C": {"prefactor_THz": 300.0, "log10_of_the_rate_per_second": {"r²SCAN": -3.8, "HSE06": -4.6, "DD-PBE0": -4.9, "HISS": -6.8, "HSE06, relaxed": -4.7}, "range_in_decades": 3.0, "H's_rate_over_D's": 2.9}, "250 °C": {"prefactor_THz": 140.0, "log10_of_the_rate_per_second": {"r²SCAN": 1.1, "HSE06": 0.5, "DD-PBE0": 0.4, "HISS": -1.0, "HSE06, relaxed": 0.5}, "range_in_decades": 2.1, "H's_rate_over_D's": 1.9}, "400 °C": {"prefactor_THz": 110.0, "log10_of_the_rate_per_second": {"r²SCAN": 3.9, "HSE06": 3.5, "DD-PBE0": 3.3, "HISS": 2.2, "HSE06, relaxed": 3.4}, "range_in_decades": 1.6, "H's_rate_over_D's": 1.7}}}, {"hop": "H moves among the metals", "saddles_on_the_way": 1, "H_moves_Å": [3.63], "film's_change": {"furthest_move": "O by 1.42 Å", "move_over_0.5_Å": "1 O", "bonds_broken": "1 Zn–O", "bonds_made": "1 Zn–O"}, "saddle": {"its_unstable_mode_moves_most": "H", "hydrogen": [{"nearest_O_Å": 2.328, "its_metals": "Zn at 1.72 Å (3 O), In at 2.18 Å (4 O)", "Bader_charge_e": -0.42}], "atoms_within_3.5_Å_of_the_moving_H_xyz": "H 0.00 0.00 0.00; Zn 0.53 -0.22 -1.63; In -1.69 -1.34 0.34; O -0.45 -1.94 -1.21; O 0.47 2.24 0.58; Zn -1.32 2.10 -0.19; O -2.43 0.60 0.65; Zn 0.79 1.31 2.16; O 2.53 -0.26 -1.57; O -1.09 2.11 -2.15; In 2.40 2.32 -0.18; Zn 0.41 -3.44 -0.14", "imaginary_wavenumber_cm⁻¹": 88}, "end": {"hydrogen_is": "H on metal", "hydrogen": [{"nearest_O_Å": 2.657, "its_metals": "Zn at 1.74 Å (3 O), In at 1.89 Å (4 O)", "Bader_charge_e": -0.43}]}, "end_over_the_start_eV": {"r²SCAN": 0.07, "HSE06": 0.13, "DD-PBE0": 0.13, "HISS": 0.19, "HSE06, relaxed": 0.12}, "barrier_eV": {"r²SCAN": 1.57, "HSE06": 1.62, "DD-PBE0": 1.63, "HISS": 1.76, "HSE06, relaxed": 1.61}, "barrier's_range_across_methods": {"eV": 0.19, "percent_of_their_mean": 11}, "zero-point_change_eV": -0.04, "rates": {"100 °C": {"prefactor_THz": 17.0, "log10_of_the_rate_per_second": {"r²SCAN": -8.0, "HSE06": -8.7, "DD-PBE0": -8.8, "HISS": -10.5, "HSE06, relaxed": -8.5}, "range_in_decades": 2.5, "H's_rate_over_D's": 1.3}, "250 °C": {"prefactor_THz": 14.0, "log10_of_the_rate_per_second": {"r²SCAN": -2.0, "HSE06": -2.5, "DD-PBE0": -2.6, "HISS": -3.8, "HSE06, relaxed": -2.4}, "range_in_decades": 1.8, "H's_rate_over_D's": 1.2}, "400 °C": {"prefactor_THz": 13.0, "log10_of_the_rate_per_second": {"r²SCAN": 1.3, "HSE06": 1.0, "DD-PBE0": 0.9, "HISS": -0.1, "HSE06, relaxed": 1.1}, "range_in_decades": 1.4, "H's_rate_over_D's": 1.1}}}]}], "note_on_the_runs": "A run of rough relaxations has up to four, with the time of all and the steps of the longest.", "run_times": ["rough r²SCAN relaxations of a search, in our DFT code, 9 runs (162 atoms): 176 to 400 s each on 8 vCPUs (AMD EPYC).", "rough r²SCAN bands, with their saddles and descents, in our DFT code, 24 runs (162 atoms): 165 to 1,347 s each on 8 vCPUs (AMD EPYC).", "r²SCAN saddle search and single point, in our DFT code, 4 runs (162 atoms): 196 to 435 s each on 8 vCPUs (AMD EPYC, Intel Xeon).", "single points in HSE06, DD-PBE0, HISS, with the search for lower states, in our DFT code, 6 runs (162 atoms): 36 to 42 s each on one H200.", "HSE06 saddle search and single point, in our DFT code, 3 runs (162 atoms): 26 to 28 s each on one H200.", "r²SCAN relaxation and single point, in our DFT code, 3 runs (162 atoms): 148 to 162 s each on 8 vCPUs (AMD EPYC).", "HSE06 relaxation and single point, in our DFT code, 3 runs (162 atoms): 20 to 21 s each on one H200.", "the whole cell's rough r²SCAN force constants, by finite differences, in our DFT code, 4 runs (162 atoms): 161 to 174 s each on one H200."]}